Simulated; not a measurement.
{"formula": "YAgGa3", "space_group": "I-4m2", "property": "Bader charges", "method": {"name": "r²SCAN, with Bader's analysis of the density", "program": "our DFT code", "known_error": "In our tests on over 100 crystals, our DFT code's and VASP's mean charges of an element differed by 0.01 e in the median, and by about 0.3 e at most, in perchlorates, where our DFT code's match a calculation with all the electrons."}, "notes": ["Sites are numbered by element in the order of the structure's list, and are given only where an element's atoms differ by 0.05 e or more.", "A Bader charge is not an oxidation state: in a salt it's usually smaller, and in an alloy it also counts how the atoms share the space.", "Our own script averages the atoms' charges, and gives any maximum of the density on a bond between two like atoms of a non-metal or metalloid to those atoms.", "Electrons between the atoms, as in an electride, count as an atom's unless the density has a maximum there."], "values": {"mean_charges_e": {"Y": 1.67, "Ag": -0.58, "Ga": -0.36}, "charges_of_unlike_sites_e": {"Ga1": -0.13, "Ga2": -0.47}, "mean_basin_volumes_Å3": {"Y": 17.1, "Ag": 20.8, "Ga": 19.0}}, "structure": {"cell": {"a": 4.169, "c": 10.912}, "sites": [["Y", "2a", 0, 0, 0], ["Ag", "2c", 0, 0.5, 0.25], ["Ga", "2d", 0, 0.5, 0.75], ["Ga", "4e", 0, 0, 0.3901]], "relaxed_in": "r²SCAN", "starting_structure": "a guess, made by putting other elements into another crystal's structure, and relaxing or resizing it with learned potentials"}, "ground_state": {"method": "r²SCAN", "program": "our DFT code", "energy_above_hull_meV_per_atom": 0, "magnetic_order": "none"}, "run_times": {"this_property": ["Our DFT code, r²SCAN single point with Bader charges (5 atoms, 864 k-points): 16 s on 4 vCPUs (AMD EPYC)."]}}